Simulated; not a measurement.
{"subject": "Diffusion of Ta along the Σ11 (113)[1-10] symmetric tilt boundary of Rh (fcc)", "series": ["Solutes and the host's own atoms diffusing along the Σ11 (113)[1-10] symmetric tilt boundary of Rh (fcc), in which the moving element changes", "Diffusion of Ta along grain boundaries of Rh (fcc), in which the boundary changes", "Diffusion of Ta along the Σ11 (113)[1-10] symmetric tilt boundary of metals, in which the host changes"], "method": "Plane-wave PAW r²SCAN, at a cutoff of 450 eV, with no spin–orbit coupling, zero-point energy, tunnelling or entropy. The periodic cell has 168 sites and one defect, 8.9 Å from its images. Its size is fixed, as are the atoms at its second boundary, 13.9 Å away. The perfect crystal's cell has 108 sites, and meshes that are about as dense. A learned potential proposed the defect's forms and the hops between them, some of several atoms at once, within about 4.5 Å of the boundary. An optimiser of ours then relaxed on r²SCAN's forces the forms that might be lowest, and the forms and saddles of the lowest routes, aiming at 0.03 eV/Å, on 5 k-points and with a Gaussian smearing of 0.25 eV. Those runs had no spin. It passed by those of the host's hops that the potential, corrected by the case's DFT results, put about 0.3 eV or more under their route's top. Hops in which atoms pass from site to site in a ring round the cell were left out. Each relaxed hop was traced from end to end, in steps that move no atom by more than about 1 Å, so a short one may have no points but its ends and its top. No frequencies were calculated. Each energy is a single point on 24 k-points, with a search for lower electronic states, extrapolated from a smearing of 0.15 eV. There the program solves a few k-points and interpolates to the rest, and the search's trials take a coarser mesh. The other methods are such single points on r²SCAN's deciding structures, on 24 k-points, scaled to their own volume of Rh: PBEsol (360 eV, lengths × 0.9943) and RPBE (360 eV, lengths × 1.0142). Lengths, charges and moments are r²SCAN's. A route is a chain of hops that carries Ta on without end, at least partly along the named direction, and its migration barrier is its highest point over that defect's lowest form. A guest and its vacancy or extra atom travel together, within about half the cell's width, so routes on which they part are left out. Each activation energy counts from the lowest state in its own cell, so where the boundary binds the mover it can have a higher one than the crystal and still carry more. An activation energy adds the cost of forming that defect from the lowest state of Ta in the same cell, with the host's atoms taken from or given to the perfect crystal.", "known_errors": "In random cases without a gap, a second search, twice as hard and on another potential, changed the easiest direction's value by 0.03 eV on average (2% of the mean value), and by over 0.1 eV in 4 of 32, and the other direction's by 0.02 eV on average (1% of the mean value), and by over 0.1 eV in 3 of 32. In tests, mostly of metals' grain boundaries, a new search in a cell of about twice the area changed the easiest direction's value by 0.15 eV on average (8% of the mean value), and by over 0.1 eV in 7 of 12, and the other direction's by 0.13 eV on average (6% of the mean value), and by over 0.1 eV in 3 of 11. One ordered boundary or interface at 0 K isn't a real one, which is more disordered and has many routes.", "lab_check": "This sort missed its lab check, of activation energies in metals. Differences between guests in one metal were off by 0.41 eV, or 148% of their measured size. Differences between metals' self-diffusion were off by 0.50 eV, or 54% of their measured size. Most guests' measurements are of the triple product, which includes segregation, and were compared with the route's top over the guest in the perfect crystal. The median of three of our higher-energy boundaries stood for a polycrystal. Each was taken in its easiest direction, though a real polycrystal needs the harder ones too.", "clean_boundary": {"method": "r²SCAN", "crystal": "fcc", "sigma": 11, "disorientation_deg": 50.48, "energy_J_m2": 0.515, "excess_volume_A": 0.12, "work_of_separation_J_m2": 4.86, "roomiest_hole_radius_A": 2.05, "roomiest_hole_radius_in_the_bulk_A": 1.9, "repeat_in_coincidence_cells": 1, "found_by": "A search of 3,020 trials on interatomic potentials, ranked by the learned PET-MAD, varied the grains' slide, the boundary's number of atoms and its repeat, at the crystal's composition. r²SCAN relaxed the lowest candidates, and this is the lowest of those that ended soundly, or the simplest that ties with it."}, "in_the_perfect_crystal": [{"defect": "Ta on a site", "searched": {"PET-MAD": {"starts": 5, "forms": 1}, "r²SCAN": {"forms": 1}}, "forms": [{"form": "A", "Ta": {"neighbours_A": {"Rh": [2.69, 2.69, 2.69, 2.69, 2.69, 2.69, 2.69, 2.69, 2.69, 2.69, 2.69, 2.69]}, "next_atom_beyond_those_A": 3.8, "Voronoi_volume_A3": 13.7, "from_the_nearest_Rh_site_A": 0.0, "Bader_charge_e": 1.62}, "over_the_lowest_form_eV": {"r²SCAN": 0.0}}], "lowest_form_over_the_lowest_state_of_Ta_here_eV": {"r²SCAN": 0.0, "PBEsol": 0.0, "RPBE": 0.0}}, {"defect": "Ta in place of Rh, with one Rh vacancy", "searched": {"PET-MAD": {"starts": 20, "forms": 7, "paths": 21}, "r²SCAN": {"forms": 5, "paths": 2, "further_tops_looked_at": 3}}, "forms": [{"form": "A", "Ta": {"neighbours_A": {"Rh": [2.67, 2.67, 2.67, 2.67, 2.69, 2.69, 2.7, 2.7, 2.7, 2.71, 2.71, 2.74]}, "next_atom_beyond_those_A": 3.77, "Voronoi_volume_A3": 13.8, "from_the_nearest_Rh_site_A": 0.05, "Bader_charge_e": 1.63}, "emptiest_Rh_site_before_it_was_emptied": {"neighbours_A": {"Rh": [2.69, 2.69, 2.69, 2.69, 2.69, 2.69, 2.69, 2.69, 2.69, 2.69, 2.69, 2.69]}, "next_atom_beyond_those_A": 3.8, "Voronoi_volume_A3": 13.7}, "nearest_atom_to_that_site_now_A": 2.63, "Ta_to_that_A": 5.33, "over_the_lowest_form_eV": {"r²SCAN": 0.0}}, {"form": "B", "Ta": {"neighbours_A": {"Rh": [2.69, 2.69, 2.69, 2.69, 2.69, 2.69, 2.69, 2.69, 2.69, 2.69, 2.69, 2.69]}, "next_atom_beyond_those_A": 3.8, "Voronoi_volume_A3": 13.8, "from_the_nearest_Rh_site_A": 0.0, "Bader_charge_e": 1.63}, "emptiest_Rh_site_before_it_was_emptied": {"neighbours_A": {"Rh": [2.69, 2.69, 2.69, 2.69, 2.69, 2.69, 2.69, 2.69, 2.69, 2.69, 2.69, 2.69]}, "next_atom_beyond_those_A": 3.8, "Voronoi_volume_A3": 13.7}, "nearest_atom_to_that_site_now_A": 2.62, "Ta_to_that_A": 7.11, "over_the_lowest_form_eV": {"r²SCAN": 0.07}}, {"form": "C", "Ta": {"neighbours_A": {"Rh": [2.63, 2.63, 2.63, 2.63, 2.69, 2.69, 2.72, 2.72, 2.72, 2.72, 2.74]}, "next_atom_beyond_those_A": 3.7, "Voronoi_volume_A3": 14.8, "from_the_nearest_Rh_site_A": 0.08, "Bader_charge_e": 1.62}, "emptiest_Rh_site_before_it_was_emptied": {"neighbours_A": {"Rh": [2.69, 2.69, 2.69, 2.69, 2.69, 2.69, 2.69, 2.69, 2.69, 2.69, 2.69, 2.69]}, "next_atom_beyond_those_A": 3.8, "Voronoi_volume_A3": 13.7}, "nearest_atom_to_that_site_now_A": 2.6, "Ta_to_that_A": 2.6, "over_the_lowest_form_eV": {"r²SCAN": 0.15}}, {"form": "D", "Ta": {"neighbours_A": {"Rh": [2.68, 2.68, 2.68, 2.68, 2.69, 2.69, 2.69, 2.69, 2.69, 2.69, 2.71, 2.71]}, "next_atom_beyond_those_A": 3.79, "Voronoi_volume_A3": 13.8, "from_the_nearest_Rh_site_A": 0.0, "Bader_charge_e": 1.62}, "emptiest_Rh_site_before_it_was_emptied": {"neighbours_A": {"Rh": [2.69, 2.69, 2.69, 2.69, 2.69, 2.69, 2.69, 2.69, 2.69, 2.69, 2.69, 2.69]}, "next_atom_beyond_those_A": 3.8, "Voronoi_volume_A3": 13.7}, "nearest_atom_to_that_site_now_A": 2.64, "Ta_to_that_A": 4.65, "over_the_lowest_form_eV": {"r²SCAN": 0.18}}], "lowest_form_over_the_lowest_state_of_Ta_here_eV": {"r²SCAN": 1.7, "PBEsol": 1.94, "RPBE": 1.59}, "main_hops": [{"hop": 1, "between_forms": ["C", "C"], "atoms_that_move_A": [["Ta", 2.52]], "Ta_at_the_top": {"neighbours_A": {"Rh": [2.45, 2.45, 2.45, 2.45, 2.92, 2.92, 2.92, 2.92]}, "next_atom_beyond_those_A": 3.52, "Voronoi_volume_A3": 17.2, "Bader_charge_e": 1.61}, "top_over_its_two_ends_eV": {"r²SCAN": [1.72, 1.72]}, "top_over_the_lowest_form_eV": {"r²SCAN": 1.88}}, {"hop": 2, "between_forms": ["C", "D"], "atoms_that_move_A": [["Rh", 2.62]], "Rh_at_the_top": {"neighbours_A": {"Rh": [2.46, 2.47, 2.47, 2.47, 2.88, 2.89, 2.9, 2.93]}, "next_atom_beyond_those_A": 3.48, "Voronoi_volume_A3": 17.2, "Bader_charge_e": 0.06}, "top_over_its_two_ends_eV": {"r²SCAN": [1.86, 1.83]}, "top_over_the_lowest_form_eV": {"r²SCAN": 2.01}}], "lowest_route_in_any_direction": {"hops_in_a_repeat": 7, "repeat_A": 2.69, "highest_hop": 2, "migration_barrier_eV": {"r²SCAN": 2.01, "PBEsol": 2.12, "RPBE": 1.86}}}, {"defect": "Ta as an interstitial, or on a site beside an interstitial Rh atom", "not_calculated": "The learned potential put this defect's forms, and any routes that it found, over 1 eV above another's."}], "at_the_boundary": [{"defect": "Ta on a site", "searched": {"PET-MAD": {"starts": 20, "forms": 4}, "r²SCAN": {"forms": 4}}, "forms": [{"form": "A", "Ta": {"height_A": 1.22, "neighbours_A": {"Rh": [2.5, 2.66, 2.67, 2.67, 2.68, 2.68, 2.69, 2.69, 2.73, 2.74, 2.74]}, "next_atom_beyond_those_A": 3.66, "Voronoi_volume_A3": 14.2, "from_the_nearest_Rh_site_A": 0.04, "Bader_charge_e": 1.61}, "over_the_lowest_form_eV": {"r²SCAN": 0.0}}, {"form": "B", "Ta": {"height_A": 0.0, "neighbours_A": {"Rh": [2.69, 2.69, 2.7, 2.7, 2.71, 2.71, 2.71, 2.71, 2.77, 2.77, 2.77, 2.77]}, "next_atom_beyond_those_A": 3.8, "Voronoi_volume_A3": 14.5, "from_the_nearest_Rh_site_A": 0.04, "Bader_charge_e": 1.62}, "over_the_lowest_form_eV": {"r²SCAN": 0.02}}, {"form": "C", "Ta": {"height_A": 2.3, "neighbours_A": {"Rh": [2.64, 2.64, 2.64, 2.69, 2.69, 2.71, 2.71, 2.71, 2.71, 2.72, 2.73, 2.73]}, "next_atom_beyond_those_A": 3.76, "Voronoi_volume_A3": 13.8, "from_the_nearest_Rh_site_A": 0.03, "Bader_charge_e": 1.61}, "over_the_lowest_form_eV": {"r²SCAN": 0.03}}], "lowest_form_over_the_lowest_state_of_Ta_here_eV": {"r²SCAN": 0.0, "PBEsol": 0.0, "RPBE": 0.0}}, {"defect": "Ta in place of Rh, with one Rh vacancy", "searched": {"PET-MAD": {"starts": 103, "forms": 74, "paths": 176}, "r²SCAN": {"forms": 17, "paths": 11, "further_tops_looked_at": 2}}, "forms": [{"form": "A", "Ta": {"height_A": 0.98, "neighbours_A": {"Rh": [2.63, 2.64, 2.64, 2.69, 2.69, 2.74, 2.74, 2.75, 2.83, 2.83]}, "next_atom_beyond_those_A": 3.47, "Voronoi_volume_A3": 16.6, "from_the_nearest_Rh_site_A": 0.29, "Bader_charge_e": 1.62}, "emptiest_Rh_site_before_it_was_emptied": {"height_A": 1.27, "neighbours_A": {"Rh": [2.53, 2.65, 2.65, 2.65, 2.65, 2.66, 2.69, 2.69, 2.74, 2.74, 2.74]}, "next_atom_beyond_those_A": 3.69, "Voronoi_volume_A3": 14.1}, "nearest_atom_to_that_site_now_A": 2.25, "Ta_to_that_A": 2.25, "over_the_lowest_form_eV": {"r²SCAN": 0.0}}, {"form": "B", "Ta": {"height_A": 1.23, "neighbours_A": {"Rh": [2.5, 2.65, 2.66, 2.66, 2.69, 2.7, 2.7, 2.72, 2.73, 2.74, 2.76]}, "next_atom_beyond_those_A": 3.63, "Voronoi_volume_A3": 14.3, "from_the_nearest_Rh_site_A": 0.06, "Bader_charge_e": 1.62}, "emptiest_Rh_site_before_it_was_emptied": {"height_A": 1.27, "neighbours_A": {"Rh": [2.53, 2.65, 2.65, 2.65, 2.65, 2.66, 2.69, 2.69, 2.74, 2.74, 2.74]}, "next_atom_beyond_those_A": 3.69, "Voronoi_volume_A3": 14.1}, "nearest_atom_to_that_site_now_A": 2.4, "Ta_to_that_A": 5.33, "over_the_lowest_form_eV": {"r²SCAN": 0.01}}, {"form": "C", "Ta": {"height_A": 3.43, "neighbours_A": {"Rh": [2.64, 2.65, 2.67, 2.68, 2.68, 2.7, 2.71, 2.71, 2.71, 2.71, 2.71, 2.74]}, "next_atom_beyond_those_A": 3.75, "Voronoi_volume_A3": 13.8, "from_the_nearest_Rh_site_A": 0.08, "Bader_charge_e": 1.63}, "emptiest_Rh_site_before_it_was_emptied": {"height_A": 1.27, "neighbours_A": {"Rh": [2.53, 2.65, 2.65, 2.65, 2.65, 2.66, 2.69, 2.69, 2.74, 2.74, 2.74]}, "next_atom_beyond_those_A": 3.69, "Voronoi_volume_A3": 14.1}, "nearest_atom_to_that_site_now_A": 2.37, "Ta_to_that_A": 4.9, "over_the_lowest_form_eV": {"r²SCAN": 0.06}}, {"form": "D", "Ta": {"height_A": 1.21, "neighbours_A": {"Rh": [2.5, 2.65, 2.66, 2.67, 2.67, 2.68, 2.68, 2.69, 2.73, 2.73, 2.74]}, "next_atom_beyond_those_A": 3.65, "Voronoi_volume_A3": 14.1, "from_the_nearest_Rh_site_A": 0.05, "Bader_charge_e": 1.6}, "emptiest_Rh_site_before_it_was_emptied": {"height_A": 1.27, "neighbours_A": {"Rh": [2.53, 2.65, 2.65, 2.65, 2.65, 2.66, 2.69, 2.69, 2.74, 2.74, 2.74]}, "next_atom_beyond_those_A": 3.69, "Voronoi_volume_A3": 14.1}, "nearest_atom_to_that_site_now_A": 2.39, "Ta_to_that_A": 3.66, "over_the_lowest_form_eV": {"r²SCAN": 0.12}}, {"form": "E", "Ta": {"height_A": 1.24, "neighbours_A": {"Rh": [2.5, 2.6, 2.61, 2.64, 2.69, 2.69, 2.69, 2.74, 2.75, 2.78]}, "next_atom_beyond_those_A": 3.51, "Voronoi_volume_A3": 15.3, "from_the_nearest_Rh_site_A": 0.09, "Bader_charge_e": 1.61}, "emptiest_Rh_site_before_it_was_emptied": {"height_A": 1.27, "neighbours_A": {"Rh": [2.53, 2.65, 2.65, 2.65, 2.65, 2.66, 2.69, 2.69, 2.74, 2.74, 2.74]}, "next_atom_beyond_those_A": 3.69, "Voronoi_volume_A3": 14.1}, "nearest_atom_to_that_site_now_A": 2.39, "Ta_to_that_A": 2.6, "over_the_lowest_form_eV": {"r²SCAN": 0.12}}, {"form": "F", "Ta": {"height_A": 2.27, "neighbours_A": {"Rh": [2.6, 2.62, 2.67, 2.68, 2.68, 2.7, 2.7, 2.73, 2.74, 2.75, 2.76]}, "next_atom_beyond_those_A": 3.72, "Voronoi_volume_A3": 14.9, "from_the_nearest_Rh_site_A": 0.08, "Bader_charge_e": 1.6}, "emptiest_Rh_site_before_it_was_emptied": {"height_A": 1.27, "neighbours_A": {"Rh": [2.53, 2.65, 2.65, 2.65, 2.65, 2.66, 2.69, 2.69, 2.74, 2.74, 2.74]}, "next_atom_beyond_those_A": 3.69, "Voronoi_volume_A3": 14.1}, "nearest_atom_to_that_site_now_A": 2.4, "Ta_to_that_A": 2.57, "over_the_lowest_form_eV": {"r²SCAN": 0.2}}, {"form": "G", "Ta": {"height_A": 1.22, "neighbours_A": {"Rh": [2.49, 2.66, 2.66, 2.67, 2.68, 2.69, 2.69, 2.71, 2.73, 2.74, 2.75]}, "next_atom_beyond_those_A": 3.66, "Voronoi_volume_A3": 14.2, "from_the_nearest_Rh_site_A": 0.05, "Bader_charge_e": 1.61}, "emptiest_Rh_site_before_it_was_emptied": {"height_A": 1.27, "neighbours_A": {"Rh": [2.53, 2.65, 2.65, 2.65, 2.65, 2.66, 2.69, 2.69, 2.74, 2.74, 2.74]}, "next_atom_beyond_those_A": 3.69, "Voronoi_volume_A3": 14.1}, "nearest_atom_to_that_site_now_A": 2.42, "Ta_to_that_A": 4.65, "over_the_lowest_form_eV": {"r²SCAN": 0.25}}, {"form": "H", "Ta": {"height_A": 1.26, "neighbours_A": {"Rh": [2.52, 2.6, 2.61, 2.63, 2.67, 2.68, 2.71, 2.75, 2.78, 2.81]}, "next_atom_beyond_those_A": 3.61, "Voronoi_volume_A3": 15.3, "from_the_nearest_Rh_site_A": 0.11, "Bader_charge_e": 1.6}, "emptiest_Rh_site_before_it_was_emptied": {"height_A": 2.33, "neighbours_A": {"Rh": [2.65, 2.65, 2.66, 2.69, 2.69, 2.7, 2.7, 2.7, 2.71, 2.71, 2.72, 2.72]}, "next_atom_beyond_those_A": 3.78, "Voronoi_volume_A3": 13.8}, "nearest_atom_to_that_site_now_A": 2.55, "Ta_to_that_A": 2.55, "over_the_lowest_form_eV": {"r²SCAN": 0.38}}, {"form": "I", "Ta": {"height_A": 1.27, "neighbours_A": {"Rh": [2.53, 2.61, 2.61, 2.67, 2.68, 2.69, 2.69, 2.72, 2.72, 2.8]}, "next_atom_beyond_those_A": 3.67, "Voronoi_volume_A3": 15.3, "from_the_nearest_Rh_site_A": 0.1, "Bader_charge_e": 1.6}, "emptiest_Rh_site_before_it_was_emptied": {"height_A": 2.33, "neighbours_A": {"Rh": [2.65, 2.65, 2.66, 2.69, 2.69, 2.7, 2.7, 2.7, 2.71, 2.71, 2.72, 2.72]}, "next_atom_beyond_those_A": 3.78, "Voronoi_volume_A3": 13.8}, "nearest_atom_to_that_site_now_A": 2.57, "Ta_to_that_A": 2.57, "over_the_lowest_form_eV": {"r²SCAN": 0.47}}], "lowest_form_over_the_lowest_state_of_Ta_here_eV": {"r²SCAN": 1.43, "PBEsol": 1.58, "RPBE": 1.34}, "main_hops": [{"hop": 1, "between_forms": ["D", "E"], "atoms_that_move_A": [["Rh", 2.25]], "Rh_at_the_top": {"height_A": 0.06, "neighbours_A": {"Rh": [2.46, 2.57, 2.58]}, "next_atom_beyond_those_A": 2.84, "Voronoi_volume_A3": 18.0, "Bader_charge_e": -0.01}, "top_over_its_two_ends_eV": {"r²SCAN": [0.69, 0.69]}, "top_over_the_lowest_form_eV": {"r²SCAN": 0.81}}, {"hop": 2, "between_forms": ["E", "E"], "atoms_that_move_A": [["Ta", 2.52]], "Ta_at_the_top": {"height_A": 1.01, "neighbours_A": {"Rh": [2.47, 2.52, 2.55, 2.56, 2.56, 2.8, 2.8, 3.04, 3.05]}, "next_atom_beyond_those_A": 3.54, "Voronoi_volume_A3": 16.7, "Bader_charge_e": 1.62}, "top_over_its_two_ends_eV": {"r²SCAN": [0.76, 0.76]}, "top_over_the_lowest_form_eV": {"r²SCAN": 0.89}}, {"hop": 3, "between_forms": ["A", "D"], "atoms_that_move_A": [["Rh", 2.59]], "Rh_at_the_top": {"height_A": 1.08, "neighbours_A": {"Rh": [2.47, 2.57, 2.58, 2.71, 2.74, 2.86, 3.04], "Ta": [2.48]}, "next_atom_beyond_those_A": 3.2, "Voronoi_volume_A3": 16.7, "Bader_charge_e": -0.15}, "top_over_its_two_ends_eV": {"r²SCAN": [0.89, 0.77]}, "top_over_the_lowest_form_eV": {"r²SCAN": 0.89}}, {"hop": 4, "between_forms": ["F", "H"], "atoms_that_move_A": [["Ta", 2.47]], "Ta_at_the_top": {"height_A": 1.65, "neighbours_A": {"Rh": [2.44, 2.46, 2.47, 2.53]}, "next_atom_beyond_those_A": 2.81, "Voronoi_volume_A3": 17.1, "Bader_charge_e": 1.59}, "top_over_its_two_ends_eV": {"r²SCAN": [1.55, 1.37]}, "top_over_the_lowest_form_eV": {"r²SCAN": 1.75}}, {"hop": 5, "between_forms": ["H", "E"], "atoms_that_move_A": [["Rh", 2.56]], "Rh_at_the_top": {"height_A": 1.68, "neighbours_A": {"Ta": [2.41], "Rh": [2.48, 2.52, 2.54, 2.83, 2.9, 3.02, 3.04]}, "next_atom_beyond_those_A": 3.4, "Voronoi_volume_A3": 17.3, "Bader_charge_e": -0.17}, "top_over_its_two_ends_eV": {"r²SCAN": [1.51, 1.77]}, "top_over_the_lowest_form_eV": {"r²SCAN": 1.89}}, {"hop": 6, "between_forms": ["G", "I"], "atoms_that_move_A": [["Rh", 2.56]], "Rh_at_the_top": {"height_A": 1.57, "neighbours_A": {"Rh": [2.42, 2.44, 2.5, 2.57, 2.78, 2.84]}, "next_atom_beyond_those_A": 3.12, "Voronoi_volume_A3": 17.3, "Bader_charge_e": 0.03}, "top_over_its_two_ends_eV": {"r²SCAN": [1.67, 1.46]}, "top_over_the_lowest_form_eV": {"r²SCAN": 1.93}}], "lowest_route_along_[1-10]": {"hops_in_a_repeat": 5, "repeat_A": {"[1-10]": 2.69, "[33-2]": 0.0}, "highest_hop": 3, "migration_barrier_eV": {"r²SCAN": 0.89, "PBEsol": 0.98, "RPBE": 0.82}}, "lowest_route_along_[33-2]": {"hops_in_a_repeat": 13, "repeat_A": {"[1-10]": 1.34, "[33-2]": 4.46}, "highest_hop": 6, "migration_barrier_eV": {"r²SCAN": 1.93, "PBEsol": 2.08, "RPBE": 1.77}}}, {"defect": "Ta as an interstitial, or on a site beside an interstitial Rh atom", "not_calculated": "The learned potential put this defect's forms, and any routes that it found, over 1 eV above another's."}], "result": {"in the perfect crystal": {"carried_in_r²SCAN_by": "Ta in place of Rh, with one Rh vacancy", "activation_energy_eV": {"r²SCAN": 3.71, "PBEsol": 4.05, "RPBE": 3.45}}, "along [1-10]": {"carried_in_r²SCAN_by": "Ta in place of Rh, with one Rh vacancy", "activation_energy_eV": {"r²SCAN": 2.32, "PBEsol": 2.56, "RPBE": 2.16}}, "along [33-2]": {"carried_in_r²SCAN_by": "Ta in place of Rh, with one Rh vacancy", "activation_energy_eV": {"r²SCAN": 3.36, "PBEsol": 3.66, "RPBE": 3.11}}, "segregation_energy_eV_negative_if_bound": {"r²SCAN": -0.02, "PBEsol": -0.05, "RPBE": -0.01}, "easiest_top_over_the_lowest_state_in_the_perfect_crystal_eV": {"r²SCAN": 2.3, "PBEsol": 2.51, "RPBE": 2.14}, "easiest_direction_less_the_perfect_crystal_eV": {"r²SCAN": -1.4, "PBEsol": -1.49, "RPBE": -1.29}, "agreement": "The methods agree on the sign. In r²SCAN, PBEsol and RPBE the activation energy is lower along the boundary. They span 0.20 eV, or 13% of the largest.", "with_the_segregation_energy_counted": {"about": "That difference plus the segregation energy is the change in the activation energy of the flux of Ta, while it's dilute and in equilibrium with the perfect crystal. A strongly bound one soon fills its sites, and then gains less.", "easiest_direction_less_the_perfect_crystal_eV": {"r²SCAN": -1.41, "PBEsol": -1.54, "RPBE": -1.31}, "agreement": "The methods agree on the sign. In r²SCAN, PBEsol and RPBE that flux has a lower activation energy along the boundary. They span 0.23 eV, or 15% of the largest."}, "log10_rates": {"about": "The common logarithm of (kT/h) exp(−E/kT), per second, with that activation energy as E. The prefactor is assumed, and entropies and correlation are left out, so it may be off by a few powers of ten.", "at_100_C": {"easiest direction": {"r²SCAN": -18.4, "PBEsol": -21.7, "RPBE": -16.3, "spread": 5.4}, "perfect crystal": {"r²SCAN": -37.2, "PBEsol": -41.8, "RPBE": -33.7, "spread": 8.1}}, "at_400_C": {"easiest direction": {"r²SCAN": -4.2, "PBEsol": -6.0, "RPBE": -3.0, "spread": 3.0}, "perfect crystal": {"r²SCAN": -14.6, "PBEsol": -17.2, "RPBE": -12.7, "spread": 4.5}}}}, "structures": {"of": "Ta in place of Rh, with one Rh vacancy, at the boundary, relaxed in r²SCAN", "cell_A": [[9.4061, 4.4566, 0.0], [0.0, 8.9132, 0.0], [0.0, 0.0, 27.7499]], "boundary_at_z_A": 13.87, "symbols": "Rh Rh Rh Rh Rh Rh Rh Rh Rh Rh Rh Rh Rh Rh Rh Rh Rh Rh Rh Rh Rh Rh Rh Rh Rh Rh Rh Rh Rh Rh Rh Rh Rh Rh Rh Rh Rh Rh Rh Rh Rh Rh Rh Rh Rh Rh Rh Rh Rh Rh Rh Rh Rh Rh Rh Rh Rh Rh Rh Rh Rh Rh Rh Rh Rh Rh Rh Rh Rh Rh Rh Rh Rh Rh Rh Rh Rh Rh Rh Rh Rh Rh Rh Rh Rh Rh Rh Rh Rh Rh Rh Rh Rh Rh Rh Rh Rh Rh Rh Rh Rh Rh Rh Rh Rh Rh Rh Rh Rh Rh Rh Rh Rh Rh Rh Rh Rh Rh Rh Rh Rh Rh Rh Rh Rh Rh Rh Rh Rh Rh Rh Rh Rh Rh Rh Rh Rh Rh Rh Rh Rh Rh Rh Rh Rh Rh Rh Rh Rh Rh Rh Rh Rh Rh Rh Rh Rh Rh Rh Rh Rh Rh Rh Rh Rh Rh Ta", "lowest_form_A": [[1.34, 3.24, 0.0], [2.69, 1.21, 1.27], [2.69, 1.21, 26.48], [2.69, 7.7, 0.0], [4.03, 5.67, 1.27], [4.03, 5.67, 26.48], [4.03, 12.15, 0.0], [5.38, 10.12, 1.27], [5.38, 10.12, 26.48], [5.38, 7.7, 0.0], [6.72, 5.67, 1.27], [6.72, 5.67, 26.48], [6.72, 12.15, 0.0], [8.06, 10.12, 1.27], [8.06, 10.12, 26.48], [8.06, 7.7, 0.0], [9.41, 5.67, 1.27], [9.41, 5.67, 26.48], [9.41, 12.15, 0.0], [10.75, 10.12, 1.27], [10.75, 10.12, 26.48], [2.69, 3.65, 2.33], [1.34, 1.63, 3.51], [1.34, 4.05, 4.65], [2.68, 2.03, 5.8], [1.34, 0.01, 6.95], [1.34, 2.44, 8.11], [2.68, 0.42, 9.24], [2.66, 2.84, 10.43], [1.34, 0.84, 11.6], [2.72, 1.23, 13.88], [1.34, 0.85, 16.17], [2.66, 2.84, 17.35], [2.68, 0.42, 18.51], [1.34, 2.44, 19.65], [1.34, 0.0, 20.8], [2.68, 2.03, 21.96], [1.34, 4.05, 23.1], [1.34, 1.63, 24.24], [2.69, 3.65, 25.42], [4.03, 8.11, 2.33], [2.69, 6.08, 3.51], [2.68, 8.51, 4.65], [4.03, 6.48, 5.8], [2.69, 4.46, 6.95], [2.69, 6.89, 8.09], [4.03, 4.86, 9.24], [4.03, 7.31, 10.36], [2.68, 5.26, 11.57], [2.68, 7.7, 12.61], [4.02, 5.66, 13.89], [2.69, 7.71, 15.14], [2.66, 5.24, 16.18], [4.02, 7.28, 17.38], [4.03, 4.86, 18.51], [2.69, 6.89, 19.66], [2.68, 4.46, 20.8], [4.03, 6.48, 21.95], [2.69, 8.51, 23.1], [2.69, 6.08, 24.24], [4.03, 8.1, 25.42], [5.37, 12.56, 2.33], [4.03, 10.54, 3.51], [4.03, 12.96, 4.65], [5.37, 10.94, 5.8], [4.03, 8.92, 6.94], [4.04, 11.35, 8.08], [5.37, 9.32, 9.24], [5.36, 11.75, 10.38], [4.02, 9.73, 11.55], [4.02, 12.15, 12.63], [5.38, 10.14, 13.88], [3.98, 12.17, 15.15], [4.01, 9.75, 16.2], [5.36, 11.75, 17.37], [5.37, 9.31, 18.51], [4.03, 11.35, 19.65], [4.03, 8.91, 20.81], [5.36, 10.94, 21.94], [4.03, 12.97, 23.1], [4.03, 10.54, 24.24], [5.37, 12.56, 25.42], [6.72, 8.11, 2.33], [5.38, 6.09, 3.51], [5.37, 8.51, 4.65], [6.72, 6.48, 5.8], [5.38, 4.46, 6.94], [5.37, 6.89, 8.09], [6.72, 4.87, 9.24], [6.72, 7.29, 10.38], [5.37, 5.27, 11.56], [5.35, 7.7, 12.61], [6.7, 5.68, 13.88], [5.38, 7.71, 15.14], [5.37, 5.27, 16.2], [6.73, 7.29, 17.37], [6.72, 4.85, 18.51], [5.38, 6.89, 19.66], [5.38, 4.46, 20.8], [6.72, 6.48, 21.94], [5.37, 8.51, 23.1], [5.38, 6.08, 24.24], [6.72, 8.11, 25.42], [8.06, 12.56, 2.33], [6.71, 10.54, 3.51], [6.72, 12.96, 4.65], [8.06, 10.94, 5.8], [6.72, 8.92, 6.94], [6.72, 11.34, 8.09], [8.07, 9.32, 9.24], [8.06, 11.76, 10.36], [6.72, 9.73, 11.56], [6.74, 12.16, 12.61], [8.07, 10.12, 13.89], [6.71, 12.17, 15.14], [6.72, 9.73, 16.2], [8.07, 11.74, 17.38], [8.06, 9.32, 18.51], [6.72, 11.34, 19.66], [6.72, 8.91, 20.8], [8.06, 10.94, 21.95], [6.72, 12.97, 23.1], [6.72, 10.54, 24.24], [8.06, 12.56, 25.42], [9.4, 8.11, 2.33], [8.06, 6.09, 3.51], [8.06, 8.51, 4.65], [9.41, 6.49, 5.8], [8.06, 4.46, 6.94], [8.05, 6.89, 8.08], [9.41, 4.88, 9.24], [9.43, 7.3, 10.43], [8.07, 5.27, 11.55], [8.07, 7.69, 12.63], [9.37, 5.69, 13.88], [8.11, 7.71, 15.15], [8.08, 5.29, 16.2], [9.44, 7.3, 17.35], [9.41, 4.87, 18.51], [8.07, 6.89, 19.65], [8.06, 4.46, 20.81], [9.4, 6.48, 21.96], [8.06, 8.51, 23.1], [8.06, 6.09, 24.24], [9.4, 8.11, 25.42], [10.75, 12.56, 2.33], [9.4, 10.54, 3.51], [9.41, 12.97, 4.65], [10.75, 10.94, 5.8], [9.4, 8.91, 6.95], [9.4, 11.35, 8.09], [10.75, 9.32, 9.25], [10.75, 11.73, 10.37], [9.41, 9.71, 11.57], [9.4, 12.16, 12.61], [10.75, 10.15, 13.88], [9.4, 12.17, 15.14], [9.43, 9.7, 16.18], [10.75, 11.76, 17.36], [10.75, 9.33, 18.49], [9.4, 11.35, 19.66], [9.41, 8.91, 20.8], [10.75, 10.94, 21.95], [9.4, 12.96, 23.1], [9.4, 10.54, 24.24], [10.75, 12.56, 25.42], [1.34, 3.26, 12.9]], "top_of_the_easiest_route_A": [[1.34, 3.24, 0.0], [2.69, 1.21, 1.27], [2.69, 1.21, 26.48], [2.69, 7.7, 0.0], [4.03, 5.67, 1.27], [4.03, 5.67, 26.48], [4.03, 12.15, 0.0], [5.38, 10.12, 1.27], [5.38, 10.12, 26.48], [5.38, 7.7, 0.0], [6.72, 5.67, 1.27], [6.72, 5.67, 26.48], [6.72, 12.15, 0.0], [8.06, 10.12, 1.27], [8.06, 10.12, 26.48], [8.06, 7.7, 0.0], [9.41, 5.67, 1.27], [9.41, 5.67, 26.48], [9.41, 12.15, 0.0], [10.75, 10.12, 1.27], [10.75, 10.12, 26.48], [2.68, 3.65, 2.33], [1.34, 1.62, 3.51], [1.33, 4.04, 4.65], [2.67, 2.01, 5.8], [1.33, -0.02, 6.95], [1.34, 2.42, 8.11], [2.67, 0.39, 9.24], [2.66, 2.81, 10.43], [1.32, 0.77, 11.55], [2.74, 1.09, 13.81], [1.38, 0.92, 16.14], [2.72, 2.88, 17.45], [2.7, 0.46, 18.52], [1.35, 2.46, 19.67], [1.35, 0.02, 20.81], [2.7, 2.04, 21.97], [1.35, 4.07, 23.1], [1.35, 1.64, 24.24], [2.69, 3.65, 25.42], [4.03, 8.1, 2.33], [2.68, 6.08, 3.51], [2.68, 8.5, 4.65], [4.02, 6.47, 5.79], [2.67, 4.44, 6.95], [2.67, 6.86, 8.09], [4.01, 4.83, 9.25], [4.01, 7.27, 10.36], [2.67, 5.21, 11.58], [2.65, 7.64, 12.61], [4.01, 5.64, 13.91], [2.71, 7.74, 15.16], [2.72, 5.38, 16.3], [4.06, 7.36, 17.39], [4.07, 4.91, 18.52], [2.7, 6.92, 19.67], [2.7, 4.48, 20.81], [4.04, 6.5, 21.96], [2.69, 8.52, 23.1], [2.69, 6.09, 24.24], [4.03, 8.11, 25.42], [5.37, 12.56, 2.33], [4.02, 10.53, 3.51], [4.02, 12.95, 4.65], [5.36, 10.92, 5.8], [4.01, 8.9, 6.94], [4.03, 11.32, 8.08], [5.36, 9.3, 9.24], [5.33, 11.73, 10.4], [4.01, 9.7, 11.56], [3.97, 12.12, 12.78], [5.39, 10.13, 13.88], [2.3, 12.27, 14.95], [4.03, 9.83, 16.17], [5.37, 11.78, 17.36], [5.39, 9.36, 18.52], [4.05, 11.38, 19.67], [4.04, 8.94, 20.81], [5.38, 10.96, 21.96], [4.04, 12.98, 23.1], [4.04, 10.55, 24.24], [5.38, 12.57, 25.42], [6.72, 8.1, 2.33], [5.37, 6.08, 3.51], [5.36, 8.49, 4.65], [6.71, 6.47, 5.79], [5.36, 4.44, 6.94], [5.36, 6.86, 8.09], [6.69, 4.84, 9.24], [6.69, 7.26, 10.37], [5.34, 5.23, 11.58], [5.32, 7.66, 12.62], [6.68, 5.65, 13.89], [5.39, 7.73, 15.14], [5.37, 5.28, 16.2], [6.74, 7.31, 17.38], [6.74, 4.88, 18.51], [5.4, 6.92, 19.67], [5.39, 4.48, 20.81], [6.74, 6.5, 21.95], [5.38, 8.52, 23.1], [5.38, 6.1, 24.24], [6.72, 8.11, 25.42], [8.06, 12.56, 2.33], [6.71, 10.53, 3.51], [6.71, 12.95, 4.65], [8.05, 10.92, 5.8], [6.7, 8.9, 6.94], [6.7, 11.32, 8.09], [8.04, 9.3, 9.24], [8.03, 11.74, 10.36], [6.7, 9.7, 11.56], [6.71, 12.13, 12.63], [8.06, 10.1, 13.89], [6.7, 12.18, 15.15], [6.72, 9.76, 16.2], [8.08, 11.76, 17.37], [8.07, 9.33, 18.51], [6.73, 11.37, 19.66], [6.73, 8.94, 20.81], [8.06, 10.96, 21.95], [6.73, 12.98, 23.1], [6.72, 10.55, 24.24], [8.06, 12.57, 25.42], [9.4, 8.1, 2.33], [8.06, 6.08, 3.51], [8.06, 8.5, 4.65], [9.4, 6.47, 5.8], [8.05, 4.44, 6.94], [8.03, 6.86, 8.07], [9.39, 4.84, 9.23], [9.39, 7.26, 10.38], [8.04, 5.24, 11.55], [8.02, 7.66, 12.62], [9.34, 5.64, 13.86], [8.1, 7.72, 15.15], [8.09, 5.3, 16.2], [9.45, 7.32, 17.36], [9.43, 4.89, 18.5], [8.08, 6.92, 19.66], [8.08, 4.48, 20.81], [9.42, 6.5, 21.95], [8.07, 8.52, 23.1], [8.07, 6.1, 24.24], [9.41, 8.11, 25.42], [10.74, 12.56, 2.33], [9.4, 10.53, 3.51], [9.4, 12.95, 4.65], [10.74, 10.92, 5.8], [9.39, 8.89, 6.95], [9.38, 11.32, 8.09], [10.73, 9.29, 9.24], [10.73, 11.68, 10.36], [9.38, 9.69, 11.56], [9.38, 12.12, 12.61], [10.75, 10.12, 13.9], [9.42, 12.18, 15.14], [9.45, 9.72, 16.2], [10.77, 11.8, 17.38], [10.75, 9.36, 18.52], [9.41, 11.38, 19.66], [9.41, 8.94, 20.81], [10.76, 10.96, 21.96], [9.41, 12.98, 23.1], [9.41, 10.55, 24.24], [10.75, 12.57, 25.42], [1.26, 3.18, 12.71]]}, "run_times": ["search for forms and paths on the learned potential PET-MAD, 12 runs (107 to 168 atoms): 3 to 3,156 s each on 8 vCPUs (AMD EPYC, Intel Xeon).", "search for forms and paths on the learned potential PET-MAD, 2 runs (167 to 169 atoms): 622 to 6,667 s each on 16 vCPUs (AMD EPYC, Intel Xeon).", "force constants on the learned potential PET-MAD, from which DFT's optimiser starts, 12 runs (167 to 168 atoms): 48 to 291 s each on 8 vCPUs (AMD EPYC, Intel Xeon).", "r²SCAN relaxations of forms, paths and saddles in the DFT code, 13 runs (167 to 168 atoms): 18 to 80 s each on one H100.", "r²SCAN single point, with a search for lower electronic states, in the DFT code, 25 runs (107 to 168 atoms): 33 to 85 s each on one H100.", "PBEsol stresses of the perfect crystal, for its lattice, in the DFT code (1 atoms): 6 s on 16 vCPUs (AMD EPYC).", "PBEsol single point, with a search for lower electronic states, in the DFT code, 9 runs (167 to 168 atoms): 30 to 42 s each on one H100.", "RPBE stresses of the perfect crystal, for its lattice, in the DFT code (1 atoms): 5 s on 16 vCPUs (AMD EPYC).", "RPBE single point, with a search for lower electronic states, in the DFT code, 8 runs (167 to 168 atoms): 33 to 38 s each on one H100.", "r²SCAN single point, with a search for lower electronic states, in the DFT code, 2 runs (108 to 168 atoms): 39 to 84 s each on one H200.", "RPBE single point, with a search for lower electronic states, in the DFT code (168 atoms): 39 s on one H200.", "r²SCAN relaxations of forms, paths and saddles in the DFT code, 8 runs (107 to 108 atoms): 324 to 1,545 s each on 8 vCPUs (AMD EPYC 9755, Intel Xeon, Intel Xeon Platinum 8259CL).", "PBEsol single point, with a search for lower electronic states, in the DFT code, 4 runs (107 to 108 atoms): 139 to 606 s each on 8 vCPUs (AMD EPYC, AMD EPYC 9755).", "RPBE single point, with a search for lower electronic states, in the DFT code, 4 runs (107 to 108 atoms): 259 to 507 s each on 8 vCPUs (AMD EPYC, AMD EPYC 9755)."]}